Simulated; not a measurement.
{"formula": "Sr5Ge2Te2", "space_group": "Cmce", "property": "orbital make-up of the electronic states", "method": {"name": "r²SCAN+rVV10, with Löwdin's projections of the states", "program": "our DFT code", "known_error": "In our tests on 61 crystals, our DFT code and VASP agreed within 0.05 eV on a centre and 1 point on a share nine times in ten, but another choice of orbitals often changes a share by 10 to 60% of itself, and typically moves a centre by 0.1 eV, or by 0.3 for an early metal's d and 0.7 for a metal's p."}, "notes": ["Our DFT code projects the states on free atoms' orbitals, made orthogonal by Löwdin's method, and our own script averages over energy, so counts and shares are approximate.", "A shell's centre is the mean energy of the middle 80% of its filled states, over all its element's atoms, and its marks are the means around their 10% and 90% points. Its count includes its share of the bonds, so a formally empty shell has one too.", "Energies are from the valence-band top, and states are counted down to −17 eV. A shell may have gaps between its marks, so its centre is a mean and needn't be a level. Weight in a distant band can pull a mark far out, and the centre too.", "The shares of the highest filled and the lowest empty state are means over any states that are degenerate with them. Those within 0.3 eV can differ, since a flatter band nearby can outweigh that state.", "The rest of the states lies in shells that aren't named, such as most elements' outer s, or in no orbital, as between the atoms. Most metals' empty p shells aren't projected on, so their neighbours' counts and shares take in part of that weight.", "The empty d shell of Sr is projected on for the shares, and not for the counts.", "The d shell of Sr is wide enough to take in part of the neighbours' states, so its weight in the filled states can be too high.", "These states are calculated without spin–orbit coupling, which would split Te 5p.", "The remaining notes are on the crystal's structure and ground state.", "Without spin–orbit coupling, a narrow gap in r²SCAN+rVV10 of a compound of Sb, Te, Hg or Tl can be too wide as well as too narrow."], "structure": {"cell": {"a": 16.608, "b": 8.407, "c": 8.417}, "sites": [["Sr", "4a", 0, 0, 0], ["Sr", "16g", 0.1302, 0.17, 0.3315], ["Ge", "8f", 0, 0.1153, 0.6149], ["Te", "8d", 0.2053, 0, 0]], "relaxed_in": "r²SCAN+rVV10", "starting_structure": "a guess, made by putting other elements into another crystal's structure, and relaxing or resizing it with learned potentials"}, "values": {"filled_shells": {"Ge 4s": {"electrons_per_atom": 1.7, "centre_eV": -7.38, "lower_mark_eV": -8.4, "upper_mark_eV": -5.9}, "Ge 4p": {"electrons_per_atom": 4.1, "centre_eV": -1.07, "lower_mark_eV": -2.7, "upper_mark_eV": -0.2}, "Te 5s": {"electrons_per_atom": 1.8, "centre_eV": -11.33, "lower_mark_eV": -11.5, "upper_mark_eV": -11.2}, "Te 5p": {"electrons_per_atom": 5.4, "centre_eV": -2.99, "lower_mark_eV": -3.7, "upper_mark_eV": -2.0}}, "shares_within_0.3_eV_of_the_valence_band_top_percent": {"Ge 4p": 55, "Sr 4d": 39, "Te 5p": 2, "the rest": 4}, "shares_within_0.3_eV_of_the_conduction_band_bottom_percent": {"Sr 4d": 68, "Ge 4p": 18, "Ge 4s": 3, "Te 5p": 1, "Te 5s": 1, "the rest": 10}, "shares_of_the_highest_filled_state_percent": {"Ge 4p": 62, "Sr 4d": 33, "Te 5p": 1, "the rest": 4}, "shares_of_the_lowest_empty_state_percent": {"Sr 4d": 74, "Ge 4p": 7, "Ge 4s": 2, "Te 5p": 1, "the rest": 16}}, "ground_state": {"method": "r²SCAN+rVV10", "program": "our DFT code", "energy_above_hull_meV_per_atom": 0, "magnetic_order": "none"}, "run_times": {"this_property": ["Our DFT code, r²SCAN+rVV10 single point with density of states, 2 runs (18 atoms, 48 k-points, 448-point k-mesh for the density of states): 61 to 78 s each on 16 vCPUs (AMD EPYC).", "Of these, the runs added for the analysis of the shells (methods run: r²SCAN+rVV10) used 16 vCPU-minutes.", "Of these, the runs added for the analysis of the band edges (methods run: r²SCAN+rVV10) used 21 vCPU-minutes.", "A calculation may also rest on runs that weren't added for it."]}}